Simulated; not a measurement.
{"formula": "Pd8Al2Se", "space_group": "P4/mmm", "property": "Bader charges", "method": {"name": "r²SCAN, with Bader's analysis of the density", "program": "our DFT code", "known_error": "In our tests on over 100 crystals, our DFT code's and VASP's mean charges of an element differed by 0.01 e in the median, and by about 0.3 e at most, in perchlorates, where our DFT code's match a calculation with all the electrons."}, "notes": ["Sites are numbered by element in the order of the structure's list, and are given only where an element's atoms differ by 0.05 e or more.", "A Bader charge is not an oxidation state: in a salt it's usually smaller, and in an alloy it also counts how the atoms share the space.", "Our own script averages the atoms' charges, and gives any maximum of the density on a bond between two like atoms of a non-metal or metalloid to those atoms.", "Electrons between the atoms, as in an electride, count as an atom's unless the density has a maximum there."], "values": {"mean_charges_e": {"Pd": -0.41, "Al": 1.75, "Se": -0.19}, "charges_of_unlike_sites_e": {"Pd1": -0.67, "Pd2": -0.49, "Pd3": -0.25}, "mean_basin_volumes_Å3": {"Pd": 17.0, "Al": 7.3, "Se": 16.8}}, "structure": {"cell": {"a": 3.938, "c": 10.803}, "sites": [["Pd", "2e", 0, 0.5, 0.5], ["Pd", "2g", 0, 0, 0.3253], ["Pd", "4i", 0, 0.5, 0.1515], ["Al", "2h", 0.5, 0.5, 0.3281], ["Se", "1a", 0, 0, 0]], "relaxed_in": "r²SCAN", "starting_structure": "a guess, made by putting other elements into another crystal's structure, and relaxing or resizing it with learned potentials"}, "ground_state": {"method": "r²SCAN", "program": "our DFT code", "energy_above_hull_meV_per_atom": 11, "magnetic_order": "none"}, "run_times": {"this_property": ["Our DFT code, r²SCAN single point with Bader charges (11 atoms, 588 k-points): 31 s on 4 vCPUs (AMD EPYC)."]}}